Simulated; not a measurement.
{"film": "amorphous In₂O₃ (in cells of 150 atoms)", "defect": "one H in an oxygen vacancy", "series": "Single H atoms in oxygen vacancies in amorphous In₂O₃ (in cells of 150 atoms), from site to site", "method": "Plane-wave PAW DFT in our DFT code, at the one k-point (¼, ¼, ¼) and at the film's own fixed lattice. r²SCAN found the structures, with the middle of a smooth cutoff at 330 eV in the searches and then at 540 eV. HSE06, DD-PBE0 and HISS are single points at those structures, at 510 eV. DD-PBE0 has 1/ε∞ = 0.238 of exact exchange, by the film's calculated ε∞, and HISS is a double range-separated hybrid. An even number of electrons was relaxed without spin, and then tested for a lower magnetic state in r²SCAN, but in the hybrids only at saddles with a narrow gap. \"HSE06, relaxed\" is no single point, but has each structure converged again in HSE06. At each charge DFT relaxed starting structures about the site, and for a full shell that stayed there a learned potential proposed more. The lowest form at the site was taken, which needn't be the lowest in the cell. Where hops were searched, it then settled, step by step, into any lower minimum that it reaches with its electrons kept, either over less than 0.2 eV or, if that minimum is no hop away, by a way no higher than its lowest hop. Values are for the settled form unless they say otherwise. Only forms with the H on metal were searched, and a hydroxyl beside trapped electrons may lie lower, as one did by 1.1 eV in r²SCAN in a cell of amorphous SnO₂. Further electrons count as the defect's if a metal within 4.2 Å of the H has a good share of them, so their trap may be a new bond beside it. Some starts at −1 moved metals, an O or the H by 1 to 3 Å to make room for one, and how fast such a form arises is unknown. The learned potential followed up only the first round of those starts, and only where that gave a new or lower form. A hop moves an O or H by over 1.5 Å to another site, or changes what an H is bonded to. It keeps any trapped electrons at every minimum and saddle on its way, and in r²SCAN has a barrier back of at least 0.15 eV. Its barrier is r²SCAN's highest saddle over the start, with no zero-point energy or correction for images. Where it has several, those within 0.1 eV of that one were tested too, and some lower ones, as where its prefactor is large. Its rate adds the waiting time over any of them that lengthens the wait by a quarter or more in some method. An untested one may still be the slowest. A rate is along that one way, and counts no time in any minimum but the start. A hop's end may fall further. A single hop may be undone, so these aren't the activation energies of diffusion. Climbing-image nudged elastic bands (NEBs) ran towards the likeliest neighbouring minima. A saddle was sought at each hump, and any that converged was relaxed down both sides, until saddles, or NEBs with no hump, joined the two ends, or a few rounds had run. The lowest hops found are given, with each sort of end in turn. Rates are from harmonic transition-state theory with quantum modes and no thermal expansion, times Skodje and Truhlar's tunnelling factor for a parabolic barrier. A prefactor is one saddle's rate divided by exp(−barrier/kT), so it includes the zero-point energy, which the barrier leaves out. Every method's rate has r²SCAN's prefactor, in which any other mode within 15 cm⁻¹ of zero counts as 15. The modes are the whole cell's, at the lower cutoff. Structures and charges are r²SCAN's. A metal counts as bonded to O and to H within 2.65 and 2.45 Å for In. A bond to O is broken or made if it passes that by 0.15 Å on both sides. Coordinates are in Å from the O, the vacant site, the H or the middle of two H.", "film's_making": "The film is modelled by 6 cubic and periodic cells of 150 atoms, with no surface and no hydrogen of their own. They're fully oxidised (In at +3), so no cation dopes them, and they have no carriers. A learned potential cooled each from a melt, at 30 K/ps from 1,900 to 700 K, at no pressure. 6 more of this film's cells were dropped for beginning to crystallise. r²SCAN relaxed the cells to zero pressure, though a cube keeps a shear stress, mostly of 1 to 2 GPa, and aged them: it put a vacancy (neutral, and +2) or a proton at each O, or a hydride beside each metal atom, relaxed, undid that and relaxed again, and kept forms that were over 0.04 eV lower with no O–O or metal–metal bond. A wider search can still find lower ones. A sputtered or ALD film isn't made so, and its structure may differ.", "known_errors": "A random sample of defects was repeated, across some tens of amorphous oxides of In or Sn with various other cations. At the same structures, 55 r²SCAN barriers differed in VASP by 0.04 eV (root mean square; 5% of their mean). Against the RPA at the same structures, 227 barriers differed by 14% of their mean in r²SCAN, 8% in HSE06, 7% in DD-PBE0 and 18% in HISS (root mean squares). On average r²SCAN's were 7% lower, and HISS's 7% higher. The following tests are of the same methods in amorphous In–Ga–Zn oxides, and not in this film. At 34 sites r²SCAN's search was repeated with twice the effort and another seed. Of their 50 lowest barriers, 37 stayed within 0.05 eV. The rest moved by a median of 24%, and three several-fold, mostly as the defect began in another form. At the full cutoff and with opposite finite differences, 12 hops' r²SCAN prefactors moved by 0.08 of a decade (root mean square; 20%), but the harmonic approximation itself wasn't tested. Converged again in cells eight times as large, in r²SCAN at the lower cutoff, 61 barriers moved by 0.10 eV (root mean square; 12% of their mean), and most where the defect rearranges the film widely. Nine more had saddles whose filled level lay over r²SCAN's conduction edge or within 0.3 eV of it, and at least four of those ionised. Even with their electrons kept at the defect, the nine fell by 25% on average (17% in HSE06 at those structures), and two by over 75%.", "lab_check": "Nothing that this method gives for defects in this film has been checked against measurements. Against six measured amorphous oxides with Sn or Mg, HSE06's gaps were on average 31% too narrow, and HISS's and DD-PBE0's 12 and 15% off (root mean squares). What follows is of the same method in oxides of In, Ga and Zn alone. We found no measured barrier or rate that is known to be this defect's, so these values are unchecked. Models of films' anneals and transistors' drift that were built on like calculations have missed their tests against measurements.", "cell": {"atoms": "In60 O90", "side_Å": 12.49, "film's_density_g/cm³": 7.01}, "site": "cell 5, site 60 (In4), an O that was chosen at random, apart from its cell's others", "charges": [{"charge": "+1", "start": {"vacant_O_site_in_the_perfect_film": {"its_metals_(and_how_many_O_each_has)": "In at 2.19 Å (6 O), In at 2.23 Å (6 O), In at 2.30 Å (6 O), In at 2.36 Å (6 O)", "Bader_charge_e": -1.31, "electron's_potential_energy_over_the_mean_at_O_eV": 0.37}, "hydrogen_is": "H on metal", "hydrogen": [{"nearest_O_Å": 2.468, "its_metals": "In at 2.07 Å (6 O), In at 2.12 Å (5 O), In at 2.34 Å (5 O)", "Bader_charge_e": -0.51}]}, "search": "36 relaxations at neighbouring places, 7 NEBs and 9 saddles", "ionising": "It can give electrons to the conduction band, as it becomes a hydroxyl. In r²SCAN the lowest such way found has its top 0.98 eV over the start. That is only an upper bound, and has no rate, since the band lies well over its true edge at this k-point. That way is lower than any hop that was found at this charge, so in r²SCAN it would probably ionise first.", "hops": [{"hop": "H moves among the metals", "saddles_on_the_way": 1, "H_moves_Å": [3.92], "film's_change": {"furthest_move": "O by 1.23 Å", "move_over_0.5_Å": "3 O", "bonds_broken": "6 In–O", "bonds_made": "4 In–O"}, "saddle": {"its_unstable_mode_moves_most": "H", "hydrogen": [{"nearest_O_Å": 2.231, "its_metals": "In at 1.73 Å (4 O), In at 1.88 Å (5 O)", "Bader_charge_e": -0.38}], "atoms_within_3.5_Å_of_the_moving_H_xyz": "H 0.00 0.00 0.00; In 1.04 1.34 0.36; In -1.54 -1.08 -0.02; O -0.85 -0.62 1.97; O -0.95 0.31 -2.07; O 2.16 0.30 -1.14; O -0.07 -2.38 -0.61; O -0.76 2.56 0.07; In 1.97 -1.98 -0.46; In 0.98 -0.14 -2.81; O 1.93 0.99 2.18; O 2.13 -1.61 1.64; In 0.80 -0.89 3.18; In -1.62 2.30 -1.96", "imaginary_wavenumber_cm⁻¹": 89}, "end": {"hydrogen_is": "H on metal", "hydrogen": [{"nearest_O_Å": 2.424, "its_metals": "In at 1.80 Å (4 O), In at 1.92 Å (5 O)", "Bader_charge_e": -0.45}]}, "end_over_the_start_eV": {"r²SCAN": 1.05, "HSE06": 0.98, "DD-PBE0": 0.99, "HISS": 0.99, "HSE06, relaxed": 0.99}, "barrier_eV": {"r²SCAN": 1.54, "HSE06": 1.47, "DD-PBE0": 1.49, "HISS": 1.49, "HSE06, relaxed": 1.51}, "barrier's_range_across_methods": {"eV": 0.07, "percent_of_their_mean": 5}, "zero-point_change_eV": 0.06, "rates": {"100 °C": {"prefactor_THz": 0.16, "log10_of_the_rate_per_second": {"r²SCAN": -9.6, "HSE06": -8.7, "DD-PBE0": -8.9, "HISS": -9.0, "HSE06, relaxed": -9.2}, "range_in_decades": 0.9, "H's_rate_over_D's": 0.7}, "250 °C": {"prefactor_THz": 0.26, "log10_of_the_rate_per_second": {"r²SCAN": -3.5, "HSE06": -2.8, "DD-PBE0": -2.9, "HISS": -3.0, "HSE06, relaxed": -3.2}, "range_in_decades": 0.7, "H's_rate_over_D's": 0.8}, "400 °C": {"prefactor_THz": 0.33, "log10_of_the_rate_per_second": {"r²SCAN": 0.0, "HSE06": 0.5, "DD-PBE0": 0.4, "HISS": 0.3, "HSE06, relaxed": 0.2}, "range_in_decades": 0.5, "H's_rate_over_D's": 0.9}}}]}], "note_on_the_runs": "A run of rough relaxations has up to four, with the time of all and the steps of the longest.", "run_times": ["rough r²SCAN relaxations of a search, in our DFT code, 9 runs (150 atoms): 390 to 1,287 s each on 4 vCPUs (AMD EPYC, Intel Xeon).", "rough r²SCAN bands, with their saddles and descents, in our DFT code, 7 runs (150 atoms): 478 to 3,667 s each on 4 vCPUs (AMD EPYC, Intel Xeon).", "r²SCAN saddle search and single point, in our DFT code, 2 runs (150 atoms): 170 to 825 s each on 8 vCPUs (AMD EPYC, Intel Xeon).", "single points in HSE06, DD-PBE0, HISS, with the search for lower states, in our DFT code, 2 runs (150 atoms): 602 to 4,094 s each on 16 vCPUs (AMD EPYC, Intel Xeon).", "HSE06 saddle search and single point, in our DFT code (150 atoms): 612 s on 16 vCPUs (AMD EPYC).", "r²SCAN relaxation and single point, in our DFT code (150 atoms): 134 s on 8 vCPUs (AMD EPYC).", "HSE06 relaxation and single point, in our DFT code (150 atoms): 338 s on 16 vCPUs (AMD EPYC).", "the whole cell's rough r²SCAN force constants, by finite differences, in our DFT code, 2 runs (150 atoms): 151 to 159 s each on one H100."]}